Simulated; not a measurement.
{"series": "Diffusion of Nb in place of Ni, with one Ni vacancy, along grain boundaries of NiAl (CsCl type)", "what_changes": "the boundary", "about": "These values are gathered from the members' own records, and the series may have further members that aren't given here. A pair of members is compared in the methods that have both. The methods disagree on it if two put it in opposite orders, each by more than any stated margin, and it's otherwise too close to tell if one is within that margin. Signs are counted likewise. A percentage is null where the mean size is within the margin. Agreement between methods doesn't show that they're right.", "quantities": [{"quantity": "migration barrier in the easiest direction, in eV", "methods_and_checks": ["r²SCAN forms and saddles in the DFT code, from a learned potential's search, with the other methods as single points on those structures, scaled to their own lattices. They're at 0 K, with one defect in a small periodic cell. Each migration barrier counts from the lowest state in its own cell, so a boundary that binds the mover can have a higher one than the crystal and still carry more. A migration barrier leaves out the cost of forming the defect. Antisites weren't sought beside a guest, while one of the host's own defects stands for any small group that was found with that atom less or more. Too few measurements could be compared to pass or fail our migration barriers in conducting compounds. The mean error of r²SCAN was 1.56 eV for 3 loosely measured activation energies of guests in films of TiN (205% of their size, with all of ours too high). Such measurements disagree widely, and a film may have open gaps between its grains."], "members": [{"member": "Σ3 (112)[1-10] symmetric tilt boundary", "note": "For Nb in place of Ni, with one Ni vacancy, at the boundary: in this narrow cell it can travel through its periodic image, by a closed row of displaced atoms or by leaving a part of itself behind, which is no lone defect's route. Such forms, and the hops whose proposed paths do so, were set aside. ", "r²SCAN": 2.91, "PBEsol": 2.76, "RPBE": 2.52}, {"member": "Σ3 (111)[1-10] symmetric tilt boundary", "note": "At the boundary its lowest form is Al on Ni, Nb on Al and an empty site of Ni, which in r²SCAN is 2.67 eV under the lowest listed one with no antisite. For Nb in place of Ni, with one Ni vacancy, at the boundary: its lowest form has an atom on another element's site, and might come apart. Such forms weren't sought systematically, so other cells may have one that was missed. In r²SCAN, at the relaxations' settings, it lies 0.69 eV under the lowest relaxed form with none, from which its barriers would be that much lower. The relaxed hops of its routes don't pass that form, so its barriers assume equilibrium between the forms, and leaving it may take more. For Nb in place of Ni, with one Ni vacancy, at the boundary: its route along [1-10] passes a form with an atom on another element's site, and such routes weren't sought systematically. At the boundary a lone Ni vacancy's lowest route passes through antisites in r²SCAN. Those weren't sought systematically beside the guest, so the guest's barrier may be too high, and its values don't compare with that vacancy's.", "r²SCAN": 2.76, "PBEsol": 2.6, "RPBE": 2.27}, {"member": "Σ5 (310)[001] symmetric tilt boundary", "note": "At the boundary a lone Ni vacancy's lowest route passes through antisites in r²SCAN. Those weren't sought systematically beside the guest, so the guest's barrier may be too high, and its values don't compare with that vacancy's.", "r²SCAN": 2.22, "PBEsol": 2.17, "RPBE": 1.94}], "agreement": {"margin": 0.05, "all methods": {"on_each_member's_sign": {"agree": 3, "disagree": 0}, "on_each_pair's_order": {"agree": 3, "disagree": 0}}, "PBEsol against r²SCAN": {"on_each_member's_sign": {"agree": 3, "disagree": 0}, "on_each_pair's_order": {"agree": 3, "disagree": 0}, "mean_difference": -0.12, "mean_absolute_difference_as_percent_of_the_mean_size": 4.6, "mean_absolute_difference_in_changes_between_members_as_percent_of_their_mean_size": 15.9}, "RPBE against r²SCAN": {"on_each_member's_sign": {"agree": 3, "disagree": 0}, "on_each_pair's_order": {"agree": 3, "disagree": 0}, "mean_difference": -0.387, "mean_absolute_difference_as_percent_of_the_mean_size": 14.7, "mean_absolute_difference_in_changes_between_members_as_percent_of_their_mean_size": 30.4}}}, {"quantity": "segregation energy of the lowest state, in eV (negative where it's bound)", "methods_and_checks": ["r²SCAN forms and saddles in the DFT code, from a learned potential's search, with the other methods as single points on those structures, scaled to their own lattices. They're at 0 K, with one defect in a small periodic cell. Each migration barrier counts from the lowest state in its own cell, so a boundary that binds the mover can have a higher one than the crystal and still carry more. A migration barrier leaves out the cost of forming the defect. Antisites weren't sought beside a guest, while one of the host's own defects stands for any small group that was found with that atom less or more. Too few measurements could be compared to pass or fail our migration barriers in conducting compounds. The mean error of r²SCAN was 1.56 eV for 3 loosely measured activation energies of guests in films of TiN (205% of their size, with all of ours too high). Such measurements disagree widely, and a film may have open gaps between its grains. "], "members": [{"member": "Σ3 (112)[1-10] symmetric tilt boundary", "note": "For Nb in place of Ni, with one Ni vacancy, at the boundary: in this narrow cell it can travel through its periodic image, by a closed row of displaced atoms or by leaving a part of itself behind, which is no lone defect's route. Such forms, and the hops whose proposed paths do so, were set aside. ", "r²SCAN": -0.87, "PBEsol": -0.82, "RPBE": -0.75}, {"member": "Σ3 (111)[1-10] symmetric tilt boundary", "note": "At the boundary its lowest form is Al on Ni, Nb on Al and an empty site of Ni, which in r²SCAN is 2.67 eV under the lowest listed one with no antisite. For Nb in place of Ni, with one Ni vacancy, at the boundary: its lowest form has an atom on another element's site, and might come apart. Such forms weren't sought systematically, so other cells may have one that was missed. In r²SCAN, at the relaxations' settings, it lies 0.69 eV under the lowest relaxed form with none, from which its barriers would be that much lower. The relaxed hops of its routes don't pass that form, so its barriers assume equilibrium between the forms, and leaving it may take more. For Nb in place of Ni, with one Ni vacancy, at the boundary: its route along [1-10] passes a form with an atom on another element's site, and such routes weren't sought systematically. At the boundary a lone Ni vacancy's lowest route passes through antisites in r²SCAN. Those weren't sought systematically beside the guest, so the guest's barrier may be too high, and its values don't compare with that vacancy's.", "r²SCAN": -1.47, "PBEsol": -1.28, "RPBE": -1.12}, {"member": "Σ5 (310)[001] symmetric tilt boundary", "note": "At the boundary a lone Ni vacancy's lowest route passes through antisites in r²SCAN. Those weren't sought systematically beside the guest, so the guest's barrier may be too high, and its values don't compare with that vacancy's.", "r²SCAN": -2.37, "PBEsol": -2.2, "RPBE": -1.89}], "agreement": {"margin": 0.05, "all methods": {"on_each_member's_sign": {"agree": 3, "disagree": 0}, "on_each_pair's_order": {"agree": 3, "disagree": 0}}, "PBEsol against r²SCAN": {"on_each_member's_sign": {"agree": 3, "disagree": 0}, "on_each_pair's_order": {"agree": 3, "disagree": 0}, "mean_difference": 0.137, "mean_absolute_difference_as_percent_of_the_mean_size": 8.7, "mean_absolute_difference_in_changes_between_members_as_percent_of_their_mean_size": 9.3}, "RPBE against r²SCAN": {"on_each_member's_sign": {"agree": 3, "disagree": 0}, "on_each_pair's_order": {"agree": 3, "disagree": 0}, "mean_difference": 0.317, "mean_absolute_difference_as_percent_of_the_mean_size": 20.2, "mean_absolute_difference_in_changes_between_members_as_percent_of_their_mean_size": 24.0}}}, {"quantity": "migration barrier in the easiest direction less the perfect crystal's, in eV", "methods_and_checks": ["r²SCAN forms and saddles in the DFT code, from a learned potential's search, with the other methods as single points on those structures, scaled to their own lattices. They're at 0 K, with one defect in a small periodic cell. Each migration barrier counts from the lowest state in its own cell, so a boundary that binds the mover can have a higher one than the crystal and still carry more. A migration barrier leaves out the cost of forming the defect. Antisites weren't sought beside a guest, while one of the host's own defects stands for any small group that was found with that atom less or more. Too few measurements could be compared to pass or fail our migration barriers in conducting compounds. The mean error of r²SCAN was 1.56 eV for 3 loosely measured activation energies of guests in films of TiN (205% of their size, with all of ours too high). Such measurements disagree widely, and a film may have open gaps between its grains."], "members": [{"member": "Σ3 (112)[1-10] symmetric tilt boundary", "note": "For Nb in place of Ni, with one Ni vacancy, at the boundary: in this narrow cell it can travel through its periodic image, by a closed row of displaced atoms or by leaving a part of itself behind, which is no lone defect's route. Such forms, and the hops whose proposed paths do so, were set aside. ", "r²SCAN": 0.16, "PBEsol": 0.14, "RPBE": 0.16}, {"member": "Σ3 (111)[1-10] symmetric tilt boundary", "note": "At the boundary its lowest form is Al on Ni, Nb on Al and an empty site of Ni, which in r²SCAN is 2.67 eV under the lowest listed one with no antisite. For Nb in place of Ni, with one Ni vacancy, at the boundary: its lowest form has an atom on another element's site, and might come apart. Such forms weren't sought systematically, so other cells may have one that was missed. In r²SCAN, at the relaxations' settings, it lies 0.69 eV under the lowest relaxed form with none, from which its barriers would be that much lower. The relaxed hops of its routes don't pass that form, so its barriers assume equilibrium between the forms, and leaving it may take more. For Nb in place of Ni, with one Ni vacancy, at the boundary: its route along [1-10] passes a form with an atom on another element's site, and such routes weren't sought systematically. At the boundary a lone Ni vacancy's lowest route passes through antisites in r²SCAN. Those weren't sought systematically beside the guest, so the guest's barrier may be too high, and its values don't compare with that vacancy's.", "r²SCAN": 0.01, "PBEsol": -0.01, "RPBE": -0.08}, {"member": "Σ5 (310)[001] symmetric tilt boundary", "note": "At the boundary a lone Ni vacancy's lowest route passes through antisites in r²SCAN. Those weren't sought systematically beside the guest, so the guest's barrier may be too high, and its values don't compare with that vacancy's.", "r²SCAN": -0.53, "PBEsol": -0.44, "RPBE": -0.42}], "agreement": {"margin": 0.05, "all methods": {"on_each_member's_sign": {"agree": 2, "disagree": 0, "too_close_to_tell": 1}, "on_each_pair's_order": {"agree": 3, "disagree": 0}}, "PBEsol against r²SCAN": {"on_each_member's_sign": {"agree": 2, "disagree": 0, "too_close_to_tell": 1}, "on_each_pair's_order": {"agree": 3, "disagree": 0}, "mean_difference": 0.0167, "mean_absolute_difference_as_percent_of_the_mean_size": 18.6, "mean_absolute_difference_in_changes_between_members_as_percent_of_their_mean_size": 15.9}, "RPBE against r²SCAN": {"on_each_member's_sign": {"agree": 2, "disagree": 0, "too_close_to_tell": 1}, "on_each_pair's_order": {"agree": 3, "disagree": 0}, "mean_difference": 0.00667, "mean_absolute_difference_as_percent_of_the_mean_size": 28.6, "mean_absolute_difference_in_changes_between_members_as_percent_of_their_mean_size": 29.0}}}, {"quantity": "activation energy of that mover's dilute flux in the easiest direction less the perfect crystal's, in eV (with the segregation energy counted)", "methods_and_checks": ["r²SCAN forms and saddles in the DFT code, from a learned potential's search, with the other methods as single points on those structures, scaled to their own lattices. They're at 0 K, with one defect in a small periodic cell. Each migration barrier counts from the lowest state in its own cell, so a boundary that binds the mover can have a higher one than the crystal and still carry more. A migration barrier leaves out the cost of forming the defect. Antisites weren't sought beside a guest, while one of the host's own defects stands for any small group that was found with that atom less or more. Too few measurements could be compared to pass or fail our migration barriers in conducting compounds. The mean error of r²SCAN was 1.56 eV for 3 loosely measured activation energies of guests in films of TiN (205% of their size, with all of ours too high). Such measurements disagree widely, and a film may have open gaps between its grains. "], "members": [{"member": "Σ3 (112)[1-10] symmetric tilt boundary", "note": "For Nb in place of Ni, with one Ni vacancy, at the boundary: in this narrow cell it can travel through its periodic image, by a closed row of displaced atoms or by leaving a part of itself behind, which is no lone defect's route. Such forms, and the hops whose proposed paths do so, were set aside. ", "r²SCAN": -0.71, "PBEsol": -0.67, "RPBE": -0.58}, {"member": "Σ3 (111)[1-10] symmetric tilt boundary", "note": "At the boundary its lowest form is Al on Ni, Nb on Al and an empty site of Ni, which in r²SCAN is 2.67 eV under the lowest listed one with no antisite. For Nb in place of Ni, with one Ni vacancy, at the boundary: its lowest form has an atom on another element's site, and might come apart. Such forms weren't sought systematically, so other cells may have one that was missed. In r²SCAN, at the relaxations' settings, it lies 0.69 eV under the lowest relaxed form with none, from which its barriers would be that much lower. The relaxed hops of its routes don't pass that form, so its barriers assume equilibrium between the forms, and leaving it may take more. For Nb in place of Ni, with one Ni vacancy, at the boundary: its route along [1-10] passes a form with an atom on another element's site, and such routes weren't sought systematically. At the boundary a lone Ni vacancy's lowest route passes through antisites in r²SCAN. Those weren't sought systematically beside the guest, so the guest's barrier may be too high, and its values don't compare with that vacancy's.", "r²SCAN": -1.45, "PBEsol": -1.29, "RPBE": -1.2}, {"member": "Σ5 (310)[001] symmetric tilt boundary", "note": "At the boundary a lone Ni vacancy's lowest route passes through antisites in r²SCAN. Those weren't sought systematically beside the guest, so the guest's barrier may be too high, and its values don't compare with that vacancy's.", "r²SCAN": -2.9, "PBEsol": -2.65, "RPBE": -2.31}], "agreement": {"margin": 0.05, "all methods": {"on_each_member's_sign": {"agree": 3, "disagree": 0}, "on_each_pair's_order": {"agree": 3, "disagree": 0}}, "PBEsol against r²SCAN": {"on_each_member's_sign": {"agree": 3, "disagree": 0}, "on_each_pair's_order": {"agree": 3, "disagree": 0}, "mean_difference": 0.15, "mean_absolute_difference_as_percent_of_the_mean_size": 8.9, "mean_absolute_difference_in_changes_between_members_as_percent_of_their_mean_size": 9.6}, "RPBE against r²SCAN": {"on_each_member's_sign": {"agree": 3, "disagree": 0}, "on_each_pair's_order": {"agree": 3, "disagree": 0}, "mean_difference": 0.323, "mean_absolute_difference_as_percent_of_the_mean_size": 19.2, "mean_absolute_difference_in_changes_between_members_as_percent_of_their_mean_size": 21.0}}}]}